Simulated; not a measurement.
{"reaction": "Ga(C2H5)3 + O → Ga(C2H4)(C2H5)2 + OH", "what": "Abstraction in the gas: O takes H from C.", "about": "One reaction of two uncharged molecules in the gas. The first is a precursor for atomic layer or chemical vapour deposition, a fragment of one or the product of its earlier exchanges, and the other a co-reactant, etchant, by-product or radical that it may meet. Such reactions run where doses overlap, and are only analogues of those on a surface. The reaction was listed by rule, so the same pair may react faster in another way, and its molecules may never have been made. Each is taken as a monomer, though some, such as BH3 and many of Al's, dimerise. Formulas show which atoms are joined, and no multiple bonds.", "method": {"program": "PySCF 2.15.1, in Gaussian basis sets with density fitting. Elements beyond Kr have scalar-relativistic core potentials, and lighter ones no relativity.", "search": "The learned potential OrbMol-v2 searched each molecule's shapes, conformers and spins. It sought the path from random guesses with the bonds half made, and by drawing the free molecules together, and followed each saddle down on both sides. Isomers of one complex are taken to interconvert freely.", "structures": "The lowest few forms of each molecule and the lowest path's saddles were relaxed in ωB97X-D3(BJ), in def2-TZVP with def2-SVP on C and H. So were that path's intermediates, and the reactants' complex and the deepest one where the potential binds them by over 34 kJ/mol, in one whole spin. That functional also gave the harmonic vibrations (by finite differences), the dipoles, the Mayer bond orders and the Hirshfeld charges, whose free atoms are spherical, spin-restricted Hartree–Fock ones.", "energies": "Single points on those structures in def2-TZVPD, with no counterpoise correction. ωB97M-V is the main method, and each molecule has the spin that is lowest in it. Open shells are unrestricted, and so is a singlet saddle, pair's complex or molecule with a partly filled d shell, where ωB97X-D3(BJ) finds that lower. Those states were tested for stability only in that functional, from which the others start. The d⁰ molecules of Cr, Ru and Os were tested too, unless a doubt says otherwise, but are taken as open shells only where all four functionals prefer that by 8 kJ/mol or more, since exact exchange favours it. Other singlet molecules are restricted and untested. r²SCAN has no exact exchange, and usually puts barriers too low. Spin–orbit coupling is left out, but for the levels of free O, OH and halogen atoms, which are from separate first-order PBE0 runs in our DFT code.", "thermal_terms": "Ideal gases at 1 bar, of rigid rotors with unscaled harmonic vibrations, each in one conformer. The entropy of modes under about 100 cm⁻¹ is damped by Grimme's formula. All the methods share these terms.", "rates": "Transition-state theory from the free reactants over each saddle, with Eckart's tunnelling. That is in series with their meeting, as hard spheres 5 Å across, and with the products' parting, by detailed balance with such a meeting (or for a single product, with its falling apart at kT/h). They're forward rates, in the limit of high pressure, with any complex in a steady state. An error of 10 kJ/mol changes one eightfold at 300 °C. The shared entropies' error can be tenfold too, and isn't in the spread."}, "known_errors": ["Against measurements on small molecules, ωB97M-V missed three of our five marks. Its reaction enthalpies are off by 7 kJ/mol on average (8%) in 27 cases with no transition metal, which passed, and by 20 (24%) in 14 with one, which missed. Its 16 rates of abstraction are off threefold on average, which passed. Its 12 other rates are off twentyfold, and their changes between like cases by 106%, which missed. The worst are its only two of transition metals: Ti(NMe2)4 with NH3 is ten million times too slow, for no known reason, and Fe(CO)4 with H2, which changes spin, 20,000 times too fast. Its 20 activation energies are off by 7 kJ/mol (42%), which missed. In that order CCSD(T), which lacks that Ti case, is off by 6%, 16%, elevenfold, eightfold and 21%. Four more cases have no calculated rate. Nearly all the rates are of silanes and germanes, and none is of Mo, W, Ru, Rh or Ir, nor of an exchange between centres, a silylation, an addition to an oxo or a transfer of O.", "In 47 random cases with a rate, most of them small, a separate search from other random starts gave one over ten times higher in 1 (2%), by 300,000 times, and over ten times lower in 2.", "DFT refines only the potential's lowest saddle for a stage, unless that fails. "], "molecules": {"Ga(C2H5)3": {"spin": "singlet", "reacting_bonds": ["C–H 1.10 Å, order 0.97"], "charges_e": ["Ga +0.50", "C -0.13"], "dipole_D": 0.0, "symmetry_number": 3}, "O": {"spin": "triplet", "dipole_D": 0.0, "symmetry_number": 1}, "Ga(C2H4)(C2H5)2": {"spin": "doublet", "charges_e": ["Ga +0.42"], "dipole_D": 0.23, "symmetry_number": 1}, "OH": {"spin": "doublet", "reacting_bonds": ["O–H 0.98 Å, order 0.99"], "charges_e": ["O -0.17"], "dipole_D": 1.75, "symmetry_number": 1}}, "reaction_enthalpy_at_298_K_kJ_mol": {"ωB97M-V": -57.6, "PW6B95-D3(BJ)": -64.0, "PBE0-D3(BJ)": -63.5, "r²SCAN-D4": -80.9, "range": "23.3 kJ/mol, 35% of their mean size", "signs": "agree"}, "of_which_zero_point_kJ_mol": -9.5, "reaction_entropy_at_298_K_J_mol_K": 20.4, "ωB97M-V_reaction_free_energy_at_1_bar_kJ_mol": {"100 °C": -65.7, "200 °C": -68.7, "300 °C": -71.9, "400 °C": -75.3}, "paths": [{"whole_spin": "triplet", "tries": 293, "path": "The lowest found. A lower one may exist.", "stages": [{"saddle_between": "the reactants' complex and the products' complex, by descents on the potential, whose saddle is like this one", "imaginary_mode_cm-1": "1614i", "enthalpy_over_the_free_reactants_at_298_K_kJ_mol": {"ωB97M-V": -99.6, "PW6B95-D3(BJ)": -116.0, "PBE0-D3(BJ)": -118.0, "r²SCAN-D4": -162.0, "range": "62.4 kJ/mol, 50% of their mean size", "signs": "agree"}, "of_which_zero_point_kJ_mol": -12.9, "entropy_at_298_K_J_mol_K": -120.9, "parting": ["C–H 1.26 Å, order 0.65"], "forming": ["O–H 1.31 Å, order 0.35"], "other_bonds_between_the_two": ["Ga–O 1.84 Å, order 1.03"], "charge_on_the_first_reactants_atoms_e": 0.37, "spin_on_them": 1.39, "structure_Å": "Ga 0.00 0.00 0.00; C 0.39 -1.79 0.71; H 0.13 -1.82 1.78; H -0.29 -2.50 0.22; C 1.85 -2.21 0.49; H 2.55 -1.51 0.99; H 2.06 -3.22 0.88; H 2.11 -2.20 -0.58; C -1.52 1.08 -0.68; H -2.20 1.47 0.10; H -2.13 0.50 -1.39; C -0.72 2.18 -1.37; H -0.92 2.32 -2.45; H 0.48 1.80 -1.34; H -0.69 3.14 -0.85; C 0.36 1.33 2.09; H -0.50 0.90 2.62; H 0.19 2.27 1.57; C 1.74 0.99 2.54; H 1.83 -0.06 2.87; H 2.48 1.18 1.74; H 2.03 1.62 3.41; O 1.33 0.91 -0.89"}], "lowest_complexes_found": [{"what": "the products' complex", "enthalpy_over_the_free_reactants_at_298_K_kJ_mol": {"ωB97M-V": -220.4, "PW6B95-D3(BJ)": -226.8, "PBE0-D3(BJ)": -228.4, "r²SCAN-D4": -266.8, "range": "46.4 kJ/mol, 20% of their mean size", "signs": "agree"}, "entropy_at_298_K_J_mol_K": -98.7, "parting": ["C–H 3.03 Å, order 0.00"], "forming": ["O–H 0.96 Å, order 0.95"], "other_bonds_between_the_two": ["Ga–O 1.82 Å, order 1.09"], "charge_on_the_first_reactants_atoms_e": 0.43, "spin_on_them": 1.97}, {"what": "the reactants' complex", "enthalpy_over_the_free_reactants_at_298_K_kJ_mol": {"ωB97M-V": -146.3, "PW6B95-D3(BJ)": -155.4, "PBE0-D3(BJ)": -154.3, "r²SCAN-D4": -190.4, "range": "44.1 kJ/mol, 27% of their mean size", "signs": "agree"}, "entropy_at_298_K_J_mol_K": -103.6, "parting": ["C–H 1.10 Å, order 0.96"], "forming": ["O–H 2.92 Å, order 0.00"], "other_bonds_between_the_two": ["Ga–O 1.83 Å, order 1.01"], "charge_on_the_first_reactants_atoms_e": 0.31, "spin_on_them": 1.04}]}], "rates": {"°C": [100, 200, 300, 400], "log10_rate_constant_cm3_per_molecule_and_s": {"ωB97M-V": [-9.2, -9.2, -9.1, -9.1], "PW6B95-D3(BJ)": [-9.2, -9.2, -9.1, -9.1], "PBE0-D3(BJ)": [-9.2, -9.2, -9.1, -9.1], "r²SCAN-D4": [-9.2, -9.2, -9.1, -9.1], "range": [0.0, 0.0, 0.0, 0.0]}, "ωB97M-V_log10_chance_per_collision": [0.0, 0.0, 0.0, 0.0], "ωB97M-V_limited_at_300_°C_by": "the reactants' meeting, so this is only a ceiling, and the need to line up can make the real rate far lower", "ωB97M-V_tunnelling_factor_at_the_highest_saddle": [1.0, 1.0, 1.0, 1.0]}, "doubts": ["Some of these results are doubtful; see the notes after them."], "notes_on_the_results": {"doubts": ["Its highest saddle lies below the free reactants in electronic energy, where transition-state theory overstates the rate. No barrier was sought on the way into the complex before it.", "At 100 °C and 1 bar a complex's free energy in ωB97M-V is 118 kJ/mol under both the free reactants' and the products'. So once collisions have cooled it the pair can be held there, and the products may come far more slowly than this rate, which counts only free reactants."]}, "run_times": ["search over shapes, conformers and spins, with the learned potential OrbMol-v2, 3 runs (2 to 22 atoms): 9 to 103 s each on 4 vCPUs (AMD EPYC, Intel Xeon).", "ωB97X-D3(BJ) relaxations and vibrations, and single points in four functionals, in PySCF, 2 runs (21 to 22 atoms): 920 to 1,628 s each on 8 vCPUs (AMD EPYC).", "ωB97X-D3(BJ) relaxations and vibrations, and single points in four functionals, in PySCF, 2 runs (1 to 2 atoms): 5 to 7 s each on 4 vCPUs (AMD EPYC).", "search for a reaction's path, with the learned potential OrbMol-v2, 2 runs (23 atoms): 771 to 1,170 s each on 16 vCPUs (AMD EPYC, Intel Xeon).", "ωB97X-D3(BJ) saddle search and vibrations, and single points in four functionals, in PySCF (23 atoms): 2,565 s on 8 vCPUs (Intel Xeon).", "ωB97X-D3(BJ) relaxation of a complex, its vibrations, and single points in four functionals, in PySCF, 2 runs (23 atoms): 2,266 to 2,367 s each on 8 vCPUs (AMD EPYC)."]}